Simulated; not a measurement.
{"property": "how strain changes a point defect's energies", "host": "monoclinic HfO2", "formula": "HfO2", "defect": "La on a site of Hf", "symbol": "La_Hf", "method": "Plane-wave PAW DFT, in a supercell of 144 sites with one k-point away from Γ, Gaussian smearing of 0.01 eV and no symmetry, at 0 K and without vibrations, dispersion or spin–orbit coupling. Each charge starts from its own lowest site, structure and spin, which a search of many sites, rebonded shapes and random moves had found in r²SCAN and HSE06, without strain and with an older build. HSE06 relaxed the atoms to 0.005 eV/Å without strain, and to 0.01 at each strain of the series. DD-r²SCAN and r²SCAN each moved the atoms again, without strain. Each method has its own lattice and elastic constants, and its cutoff's middle is 510 eV in HSE06, 570 eV in DD-r²SCAN and 570 eV in r²SCAN. DD-r²SCAN is a dielectric-dependent global hybrid on r²SCAN, whose 22.0% of exact exchange is the inverse of r²SCAN's optical permittivity. Each relaxed cell was searched for lower electronic states, with an open shell's net spin held. A strained one starts from the unstrained structure and magnetic order, so another form may come lower under strain. Dipoles come from the stress less the perfect supercell's, averaged over the defect's own symmetry. Charged formation energies have Kumagai and Oba's correction, with r²SCAN's static permittivity and its slope in the strain. Their dipoles take the band edge's own slope, in place of the program's estimated offset.", "known_error": "Against measurements, and as a share of their mean size, HSE06 missed the volumes of 12 dopants in Si, Ge, GaAs and diamond by 20% on average, the pressure shifts of 16 levels in Si, Ge, GaAs and InP by 19%, and the traceless dipoles of 6 defects in Si and diamond by 26%, with every clear sign right. Most of those levels' shifts are largely the band's own. No other host was checked, and so no oxide or nitride.", "definitions": "Strain and stress are positive in tension. The conventional cell's a lies along x and its b in the plane of x and y, and tensors are listed as xx, yy, zz, yz, xz and xy. The elastic dipole is minus the formation energy's slope in the strain, with the atoms' chemical potentials fixed. The relaxation volume is that energy's slope in the pressure, where 1 Å³ is 6.24 meV/GPa. It's the crystal's change of volume at a fixed number of sites. An atom's listed neighbours are only its nearest, and may leave out bonds that are over about a tenth longer. A charged defect's values depend on where its electrons go, and have the Fermi level tied to the valence band's top unless they name the conduction band. Where a strain splits either edge, dipoles and slopes take its mean, while the series takes the highest valence state and the lowest conduction one. Under biaxial strain the crystal is a film on the named plane with a free face, and under uniaxial stress a bar along the named direction with free sides, both by linear elasticity. The values hold only for the printed form and its copies under the host's symmetry. Any form on an unlike site or along an unlike bond wasn't strained, though it can lie close in energy and have slopes of the other sign.", "notes": ["By the search it can also take the charge +1 and +2, at which it wasn't strained.", "All the methods share a supercell and k-point that needn't have the host's symmetry. Where an unpaired electron has nearly equal orbitals to choose from, that can pick one or turn the dipole."], "host_crystal": {"space_group": "P2_1/c", "a_b_c_Å": {"HSE06": [5.127, 5.174, 5.302], "DD-r²SCAN": [5.102, 5.164, 5.274], "r²SCAN": [5.113, 5.182, 5.295]}, "β_in_HSE06_degrees": 99.6, "volume_per_atom_Å3": {"HSE06": 11.56, "DD-r²SCAN": 11.42, "r²SCAN": 11.53}, "bulk_modulus_GPa": {"HSE06": 209, "DD-r²SCAN": 202, "r²SCAN": 195}, "elastic_constants_in_HSE06_GPa": {"C11": 358, "C12": 180, "C13": 107, "C15": 45, "C22": 421, "C23": 174, "C25": -9, "C33": 305, "C35": 2, "C44": 97, "C46": -11, "C55": 101, "C66": 141}, "band_gap_eV": {"HSE06": 5.72, "DD-r²SCAN": 6.59, "r²SCAN": 4.59}, "gap_under_pressure_meV_per_GPa": {"HSE06": 0.4, "DD-r²SCAN": 7.8, "r²SCAN": 5.4}, "dipole_to_add_per_unit_charge_for_the_conduction_band_in_HSE06_eV": [0.9, 1.7, -2.1, 0.0, -2.7, 0.0]}, "states": [{"charge": 0, "net_spin_μB": 1, "structure_in_HSE06": {"point_group_within_0.04_Å": "1", "in_words": "One La has 7 O at 2.23 to 2.44 Å, and lies 0.17 Å from a site of Hf, which in the perfect crystal has 7 neighbours at a mean 2.15 Å. The host's other largest moves are O by 0.51 Å. The largest moments, in μB, are 0.45 on O and 0.42 on O.", "nearest_atoms_Å": ["La 0.00 0.00 0.00", "O -1.11 1.80 0.72", "O 0.90 -1.50 1.51", "O -2.09 -0.99 -0.45", "O -0.70 0.78 -2.12", "O 1.32 -1.56 -1.30", "O 1.75 1.28 -1.10", "O 1.29 1.21 1.68", "O -3.97 -1.37 -1.31"]}, "Bader_charges_and_volumes_in_HSE06": "La +2.19 e and 16.5 Å³; the perfect host's Hf +2.77 e and 9.8 Å³; the perfect host's O -1.39 e and 12.5 Å³", "elastic_dipole_eV": {"HSE06": [17.4, 23.5, 18.4, -0.8, 2.3, -4.3], "DD-r²SCAN": [17.3, 24.5, 16.9, -0.8, 3.1, -4.2], "r²SCAN": [16.9, 23.3, 16.4, -0.6, 3.0, -4.2]}, "relaxation_volume_Å3": {"HSE06": 14.0, "DD-r²SCAN": 13.2, "r²SCAN": 13.4}, "slopes_of_the_formation_energy": {"meV_per_%_of_biaxial_strain": {"(0 0 1)": {"HSE06": -232, "DD-r²SCAN": -248, "r²SCAN": -237}}, "meV_per_%_of_strain_under_uniaxial_stress": {"[1 0 0]": {"HSE06": -49, "DD-r²SCAN": -47, "r²SCAN": -47}}}}, {"charge": -1, "net_spin_μB": 0, "structure_in_HSE06": {"point_group_within_0.1_Å": "1", "in_words": "One La has 7 O at 2.24 to 2.44 Å, and lies on a site of Hf, which in the perfect crystal has 7 neighbours at a mean 2.15 Å.", "nearest_atoms_Å": ["La 0.00 0.00 0.00", "O -1.92 -1.06 -0.43", "O -1.18 1.78 0.73", "O 0.83 -1.54 1.52", "O -0.78 0.77 -2.12", "O 1.72 1.27 -1.13", "O 1.27 -1.60 -1.31", "O 1.24 1.20 1.72"]}, "Bader_charges_and_volumes_in_HSE06": "La +2.18 e and 16.2 Å³", "elastic_dipole_eV": {"HSE06": [23.1, 20.6, 15.4, 0.6, 2.8, -2.8], "DD-r²SCAN": [23.8, 21.6, 15.2, 0.6, 3.5, -2.9], "r²SCAN": [23.0, 20.8, 14.7, 0.5, 3.4, -2.7]}, "relaxation_volume_Å3": {"HSE06": 14.3, "DD-r²SCAN": 14.5, "r²SCAN": 14.6}, "relaxation_volume_with_the_Fermi_level_at_the_conduction_band_Å3": {"HSE06": 14.3, "DD-r²SCAN": 13.3, "r²SCAN": 13.7}, "slopes_of_the_formation_energy": {"meV_per_%_of_biaxial_strain": {"(0 0 1)": {"HSE06": -286, "DD-r²SCAN": -300, "r²SCAN": -287}}, "meV_per_%_of_strain_under_uniaxial_stress": {"[1 0 0]": {"HSE06": -119, "DD-r²SCAN": -123, "r²SCAN": -118}}}}], "levels": [{"transition": "(0/-1)", "above_the_valence_band_eV": {"HSE06": 0.75, "DD-r²SCAN": 1.2, "r²SCAN": 0.16}, "growth_of_its_distance_from_the_valence_band_meV_per_GPa": {"HSE06": 2, "DD-r²SCAN": 8, "r²SCAN": 7}, "growth_of_its_distance_from_the_conduction_band_meV_per_GPa": {"HSE06": -2, "DD-r²SCAN": 0, "r²SCAN": -2}}], "agreement_of_the_methods": "Each of the defect's volumes and slopes has 3 methods. Of the 8 that aren't close to zero, they agree on every sign, and their range is a median 6% of the largest size. They agree on the order of the charges' volumes.", "series_in_HSE06": {"hydrostatic_pressure": {"volume_change_%": [-1.5, 0.0, 1.5], "pressure_GPa": [3.05, 0.0, -3.16], "band_gap_eV": [5.732, 5.718, 5.723], "charge_0": {"change_in_formation_energy_meV": [256, 0, -288], "mean_distance_from_La_to_its_7_nearest_O_Å": [2.353, 2.365, 2.381]}, "charge_-1": {"change_in_formation_energy_meV": [275, 0, -283], "mean_distance_from_La_to_its_7_nearest_O_Å": [2.345, 2.354, 2.365]}, "(0/-1)_above_the_valence_band_eV": [0.765, 0.746, 0.75]}, "biaxial_strain_on_(0 0 1)": {"strain_%": [-2.0, -1.0, 0.0, 1.0, 2.0], "stress_GPa": [-8.91, -4.41, 0.0, 4.24, 8.28], "volume_change_per_unit_strain": 1.08, "band_gap_eV": [5.882, 5.782, 5.718, 5.67, 5.63], "rise_of_the_valence_top_beyond_its_mean_slope_meV": [-37, -8, 0, -7, -28], "charge_0": {"change_in_formation_energy_meV": [456, 232, 0, -231, -460], "mean_distance_from_La_to_its_7_nearest_O_Å": [2.351, 2.357, 2.365, 2.374, 2.383]}, "charge_-1": {"change_in_formation_energy_meV": [566, 291, 0, -279, -544], "mean_distance_from_La_to_its_7_nearest_O_Å": [2.341, 2.345, 2.354, 2.363, 2.373]}, "(0/-1)_above_the_valence_band_eV": [0.856, 0.805, 0.746, 0.698, 0.661]}, "uniaxial_stress_along_[1 0 0]": {"strain_%": [-1.0, 0.0, 1.0], "stress_GPa": [-2.48, 0.0, 2.59], "volume_change_per_unit_strain": 0.49, "band_gap_eV": [5.737, 5.718, 5.7], "charge_0": {"change_in_formation_energy_meV": [43, 0, -55], "mean_distance_from_La_to_its_7_nearest_O_Å": [2.362, 2.365, 2.369]}, "charge_-1": {"change_in_formation_energy_meV": [116, 0, -124], "mean_distance_from_La_to_its_7_nearest_O_Å": [2.352, 2.354, 2.357]}, "(0/-1)_above_the_valence_band_eV": [0.818, 0.746, 0.677]}}, "run_times": ["HSE06 relaxation and search for lower states of the perfect supercell, in the DFT code (144 atoms): 42 s on one H200.", "HSE06 relaxation and search for lower states, in the DFT code, 2 runs (144 atoms): 48 to 49 s each on one H200.", "HSE06 relaxations and searches for lower states under strain of the perfect supercell, in the DFT code, 2 runs (144 atoms): 76 to 92 s each on one H200.", "HSE06 relaxations and searches for lower states under strain of the perfect supercell, in the DFT code (144 atoms): 138 s on one H100.", "HSE06 relaxations and searches for lower states under strain, in the DFT code, 2 runs (144 atoms): 251 to 295 s each on one H200.", "DD-r²SCAN relaxation and search for lower states of the perfect supercell, in the DFT code (144 atoms): 56 s on one H200.", "DD-r²SCAN relaxation and search for lower states, in the DFT code, 2 runs (144 atoms): 54 to 68 s each on one H200.", "r²SCAN relaxation and search for lower states of the perfect supercell, in the DFT code (144 atoms): 178 s on 16 vCPUs (AMD EPYC).", "r²SCAN relaxation and search for lower states, in the DFT code, 2 runs (144 atoms): 132 to 171 s each on 16 vCPUs (AMD EPYC)."]}